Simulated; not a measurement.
{"subject": "Diffusion of Au along the Σ11 (113)[1-10] symmetric tilt boundary of Rh (fcc)", "series": ["Solutes and the host's own atoms diffusing along the Σ11 (113)[1-10] symmetric tilt boundary of Rh (fcc), in which the moving element changes", "Diffusion of Au along grain boundaries of Rh (fcc), in which the boundary changes", "Diffusion of Au along the Σ11 (113)[1-10] symmetric tilt boundary of metals, in which the host changes"], "method": "Plane-wave PAW r²SCAN, at a cutoff of 450 eV, with no spin–orbit coupling, zero-point energy, tunnelling or entropy. The periodic cell has 168 sites and one defect, 8.9 Å from its images. Its size is fixed, as are the atoms at its second boundary, 13.9 Å away. The perfect crystal's cell has 108 sites, and meshes that are about as dense. A learned potential proposed the defect's forms and the hops between them, some of several atoms at once, within about 4.5 Å of the boundary. An optimiser of ours then relaxed on r²SCAN's forces the forms that might be lowest, and the forms and saddles of the lowest routes, aiming at 0.03 eV/Å, on 5 k-points and with a Gaussian smearing of 0.25 eV. Those runs had no spin. It passed by those of the host's hops that the potential, corrected by the case's DFT results, put about 0.3 eV or more under their route's top. Hops in which atoms pass from site to site in a ring round the cell were left out. Each relaxed hop was traced from end to end, in steps that move no atom by more than about 1 Å, so a short one may have no points but its ends and its top. No frequencies were calculated. Each energy is a single point on 24 k-points, with a search for lower electronic states, extrapolated from a smearing of 0.15 eV. There the program solves a few k-points and interpolates to the rest, and the search's trials take a coarser mesh. The other methods are such single points on r²SCAN's deciding structures, on 24 k-points, scaled to their own volume of Rh: PBEsol (360 eV, lengths × 0.9943) and RPBE (360 eV, lengths × 1.0142). Lengths, charges and moments are r²SCAN's. A route is a chain of hops that carries Au on without end, at least partly along the named direction, and its migration barrier is its highest point over that defect's lowest form. A guest and its vacancy or extra atom travel together, within about half the cell's width, so routes on which they part are left out. Each activation energy counts from the lowest state in its own cell, so where the boundary binds the mover it can have a higher one than the crystal and still carry more. An activation energy adds the cost of forming that defect from the lowest state of Au in the same cell, with the host's atoms taken from or given to the perfect crystal.", "known_errors": "In random cases without a gap, a second search, twice as hard and on another potential, changed the easiest direction's value by 0.03 eV on average (2% of the mean value), and by over 0.1 eV in 4 of 32, and the other direction's by 0.02 eV on average (1% of the mean value), and by over 0.1 eV in 3 of 32. In tests, mostly of metals' grain boundaries, a new search in a cell of about twice the area changed the easiest direction's value by 0.15 eV on average (8% of the mean value), and by over 0.1 eV in 7 of 12, and the other direction's by 0.13 eV on average (6% of the mean value), and by over 0.1 eV in 3 of 11. One ordered boundary or interface at 0 K isn't a real one, which is more disordered and has many routes.", "lab_check": "This sort missed its lab check, of activation energies in metals. Differences between guests in one metal were off by 0.41 eV, or 148% of their measured size. Differences between metals' self-diffusion were off by 0.50 eV, or 54% of their measured size. Most guests' measurements are of the triple product, which includes segregation, and were compared with the route's top over the guest in the perfect crystal. The median of three of our higher-energy boundaries stood for a polycrystal. Each was taken in its easiest direction, though a real polycrystal needs the harder ones too.", "clean_boundary": {"method": "r²SCAN", "crystal": "fcc", "sigma": 11, "disorientation_deg": 50.48, "energy_J_m2": 0.515, "excess_volume_A": 0.12, "work_of_separation_J_m2": 4.86, "roomiest_hole_radius_A": 2.05, "roomiest_hole_radius_in_the_bulk_A": 1.9, "repeat_in_coincidence_cells": 1, "found_by": "A search of 3,020 trials on interatomic potentials, ranked by the learned PET-MAD, varied the grains' slide, the boundary's number of atoms and its repeat, at the crystal's composition. r²SCAN relaxed the lowest candidates, and this is the lowest of those that ended soundly, or the simplest that ties with it."}, "in_the_perfect_crystal": [{"defect": "Au on a site", "searched": {"PET-MAD": {"starts": 5, "forms": 1}, "r²SCAN": {"forms": 1}}, "forms": [{"form": "A", "Au": {"neighbours_A": {"Rh": [2.73, 2.73, 2.73, 2.73, 2.73, 2.73, 2.73, 2.73, 2.73, 2.73, 2.73, 2.73]}, "next_atom_beyond_those_A": 3.8, "Voronoi_volume_A3": 14.4, "from_the_nearest_Rh_site_A": 0.0, "Bader_charge_e": -0.27}, "over_the_lowest_form_eV": {"r²SCAN": 0.0}}], "lowest_form_over_the_lowest_state_of_Au_here_eV": {"r²SCAN": 0.0, "PBEsol": 0.0, "RPBE": 0.0}}, {"defect": "Au in place of Rh, with one Rh vacancy", "searched": {"PET-MAD": {"starts": 20, "forms": 5, "paths": 8}, "r²SCAN": {"forms": 2, "paths": 2, "further_tops_looked_at": 1}}, "forms": [{"form": "A", "Au": {"neighbours_A": {"Rh": [2.68, 2.68, 2.68, 2.68, 2.72, 2.72, 2.76, 2.76, 2.77, 2.77, 2.83]}, "next_atom_beyond_those_A": 3.69, "Voronoi_volume_A3": 15.6, "from_the_nearest_Rh_site_A": 0.11, "Bader_charge_e": -0.26}, "emptiest_Rh_site_before_it_was_emptied": {"neighbours_A": {"Rh": [2.69, 2.69, 2.69, 2.69, 2.69, 2.69, 2.69, 2.69, 2.69, 2.69, 2.69, 2.69]}, "next_atom_beyond_those_A": 3.8, "Voronoi_volume_A3": 13.7}, "nearest_atom_to_that_site_now_A": 2.58, "Au_to_that_A": 2.58, "over_the_lowest_form_eV": {"r²SCAN": 0.0}}, {"form": "B", "Au": {"neighbours_A": {"Rh": [2.73, 2.73, 2.73, 2.73, 2.73, 2.73, 2.73, 2.73, 2.74, 2.74, 2.75, 2.75]}, "next_atom_beyond_those_A": 3.79, "Voronoi_volume_A3": 14.4, "from_the_nearest_Rh_site_A": 0.01, "Bader_charge_e": -0.27}, "emptiest_Rh_site_before_it_was_emptied": {"neighbours_A": {"Rh": [2.69, 2.69, 2.69, 2.69, 2.69, 2.69, 2.69, 2.69, 2.69, 2.69, 2.69, 2.69]}, "next_atom_beyond_those_A": 3.8, "Voronoi_volume_A3": 13.7}, "nearest_atom_to_that_site_now_A": 2.61, "Au_to_that_A": 4.64, "over_the_lowest_form_eV": {"r²SCAN": 0.19}}], "lowest_form_over_the_lowest_state_of_Au_here_eV": {"r²SCAN": 1.56, "PBEsol": 1.79, "RPBE": 1.46}, "main_hops": [{"hop": 1, "between_forms": ["A", "A"], "atoms_that_move_A": [["Au", 2.48]], "Au_at_the_top": {"neighbours_A": {"Rh": [2.52, 2.52, 2.52, 2.52, 2.95, 2.95, 2.95, 2.95]}, "next_atom_beyond_those_A": 3.53, "Voronoi_volume_A3": 17.9, "Bader_charge_e": -0.18}, "top_over_its_two_ends_eV": {"r²SCAN": [1.28, 1.28]}, "top_over_the_lowest_form_eV": {"r²SCAN": 1.28}}, {"hop": 2, "between_forms": ["A", "B"], "atoms_that_move_A": [["Rh", 2.57]], "Rh_at_the_top": {"neighbours_A": {"Rh": [2.46, 2.46, 2.46, 2.47, 2.89, 2.9, 2.91, 2.93]}, "next_atom_beyond_those_A": 3.46, "Voronoi_volume_A3": 17.2, "Bader_charge_e": 0.08}, "top_over_its_two_ends_eV": {"r²SCAN": [1.88, 1.69]}, "top_over_the_lowest_form_eV": {"r²SCAN": 1.88}}], "lowest_route_in_any_direction": {"hops_in_a_repeat": 7, "repeat_A": 2.69, "highest_hop": 2, "migration_barrier_eV": {"r²SCAN": 1.88, "PBEsol": 2.02, "RPBE": 1.74}}}, {"defect": "Au as an interstitial, or on a site beside an interstitial Rh atom", "not_calculated": "The learned potential put this defect's forms, and any routes that it found, over 1 eV above another's."}], "at_the_boundary": [{"defect": "Au on a site", "searched": {"PET-MAD": {"starts": 20, "forms": 4}, "r²SCAN": {"forms": 2}}, "forms": [{"form": "A", "Au": {"height_A": 0.0, "neighbours_A": {"Rh": [2.74, 2.74, 2.75, 2.75, 2.76, 2.76, 2.76, 2.76, 2.8, 2.8, 2.8, 2.8]}, "next_atom_beyond_those_A": 3.81, "Voronoi_volume_A3": 15.2, "from_the_nearest_Rh_site_A": 0.03, "Bader_charge_e": -0.27}, "over_the_lowest_form_eV": {"r²SCAN": 0.0}}], "lowest_form_over_the_lowest_state_of_Au_here_eV": {"r²SCAN": 0.0, "PBEsol": 0.0, "RPBE": 0.0}}, {"defect": "Au in place of Rh, with one Rh vacancy", "searched": {"PET-MAD": {"starts": 103, "forms": 75, "paths": 228}, "r²SCAN": {"forms": 11, "paths": 10, "further_tops_looked_at": 3}}, "forms": [{"form": "A", "Au": {"height_A": 0.93, "neighbours_A": {"Rh": [2.67, 2.7, 2.7, 2.73, 2.74, 2.78, 2.78, 2.82, 2.93, 2.93]}, "next_atom_beyond_those_A": 3.45, "Voronoi_volume_A3": 17.5, "from_the_nearest_Rh_site_A": 0.34, "Bader_charge_e": -0.21}, "emptiest_Rh_site_before_it_was_emptied": {"height_A": 1.27, "neighbours_A": {"Rh": [2.53, 2.65, 2.65, 2.65, 2.65, 2.66, 2.69, 2.69, 2.74, 2.74, 2.74]}, "next_atom_beyond_those_A": 3.69, "Voronoi_volume_A3": 14.1}, "nearest_atom_to_that_site_now_A": 2.2, "Au_to_that_A": 2.2, "over_the_lowest_form_eV": {"r²SCAN": 0.0}}, {"form": "B", "Au": {"height_A": 0.04, "neighbours_A": {"Rh": [2.71, 2.71, 2.74, 2.74, 2.75, 2.76, 2.76, 2.78, 2.78, 2.79, 2.81]}, "next_atom_beyond_those_A": 3.78, "Voronoi_volume_A3": 16.0, "from_the_nearest_Rh_site_A": 0.07, "Bader_charge_e": -0.28}, "emptiest_Rh_site_before_it_was_emptied": {"height_A": 1.27, "neighbours_A": {"Rh": [2.53, 2.65, 2.65, 2.65, 2.65, 2.66, 2.69, 2.69, 2.74, 2.74, 2.74]}, "next_atom_beyond_those_A": 3.69, "Voronoi_volume_A3": 14.1}, "nearest_atom_to_that_site_now_A": 2.45, "Au_to_that_A": 2.68, "over_the_lowest_form_eV": {"r²SCAN": 0.13}}, {"form": "C", "Au": {"height_A": 1.24, "neighbours_A": {"Rh": [2.57, 2.65, 2.66, 2.71, 2.72, 2.75, 2.76, 2.76, 2.83, 2.85]}, "next_atom_beyond_those_A": 3.48, "Voronoi_volume_A3": 16.3, "from_the_nearest_Rh_site_A": 0.14, "Bader_charge_e": -0.25}, "emptiest_Rh_site_before_it_was_emptied": {"height_A": 1.27, "neighbours_A": {"Rh": [2.53, 2.65, 2.65, 2.65, 2.65, 2.66, 2.69, 2.69, 2.74, 2.74, 2.74]}, "next_atom_beyond_those_A": 3.69, "Voronoi_volume_A3": 14.1}, "nearest_atom_to_that_site_now_A": 2.41, "Au_to_that_A": 2.55, "over_the_lowest_form_eV": {"r²SCAN": 0.27}}, {"form": "D", "Au": {"height_A": 1.23, "neighbours_A": {"Rh": [2.57, 2.7, 2.7, 2.71, 2.72, 2.72, 2.73, 2.74, 2.77, 2.77, 2.77]}, "next_atom_beyond_those_A": 3.67, "Voronoi_volume_A3": 14.8, "from_the_nearest_Rh_site_A": 0.04, "Bader_charge_e": -0.28}, "emptiest_Rh_site_before_it_was_emptied": {"height_A": 1.27, "neighbours_A": {"Rh": [2.53, 2.65, 2.65, 2.65, 2.65, 2.66, 2.69, 2.69, 2.74, 2.74, 2.74]}, "next_atom_beyond_those_A": 3.69, "Voronoi_volume_A3": 14.1}, "nearest_atom_to_that_site_now_A": 2.39, "Au_to_that_A": 3.66, "over_the_lowest_form_eV": {"r²SCAN": 0.46}}, {"form": "E", "Au": {"height_A": 1.2, "neighbours_A": {"Rh": [2.55, 2.68, 2.68, 2.7, 2.73, 2.74, 2.74, 2.76, 2.79, 2.8]}, "next_atom_beyond_those_A": 3.58, "Voronoi_volume_A3": 16.1, "from_the_nearest_Rh_site_A": 0.1, "Bader_charge_e": -0.26}, "emptiest_Rh_site_before_it_was_emptied": {"height_A": 0.0, "neighbours_A": {"Rh": [2.69, 2.69, 2.72, 2.72, 2.72, 2.72, 2.74, 2.74, 2.74, 2.74, 2.74, 2.74]}, "next_atom_beyond_those_A": 3.84, "Voronoi_volume_A3": 14.5}, "nearest_atom_to_that_site_now_A": 2.65, "Au_to_that_A": 2.65, "over_the_lowest_form_eV": {"r²SCAN": 0.52}}, {"form": "F", "Au": {"height_A": 1.24, "neighbours_A": {"Rh": [2.58, 2.71, 2.71, 2.71, 2.72, 2.72, 2.74, 2.74, 2.78, 2.78, 2.78]}, "next_atom_beyond_those_A": 3.67, "Voronoi_volume_A3": 14.9, "from_the_nearest_Rh_site_A": 0.03, "Bader_charge_e": -0.26}, "emptiest_Rh_site_before_it_was_emptied": {"height_A": 0.0, "neighbours_A": {"Rh": [2.69, 2.69, 2.72, 2.72, 2.72, 2.72, 2.74, 2.74, 2.74, 2.74, 2.74, 2.74]}, "next_atom_beyond_those_A": 3.84, "Voronoi_volume_A3": 14.5}, "nearest_atom_to_that_site_now_A": 2.65, "Au_to_that_A": 4.68, "over_the_lowest_form_eV": {"r²SCAN": 0.67}}], "lowest_form_over_the_lowest_state_of_Au_here_eV": {"r²SCAN": 1.28, "PBEsol": 1.47, "RPBE": 1.17}, "main_hops": [{"hop": 1, "between_forms": ["C", "C"], "atoms_that_move_A": [["Au", 2.41]], "Au_at_the_top": {"height_A": 1.05, "neighbours_A": {"Rh": [2.53, 2.57, 2.59, 2.66, 2.68, 2.88, 2.9, 3.01, 3.03]}, "next_atom_beyond_those_A": 3.53, "Voronoi_volume_A3": 17.7, "Bader_charge_e": -0.22}, "top_over_its_two_ends_eV": {"r²SCAN": [0.36, 0.36]}, "top_over_the_lowest_form_eV": {"r²SCAN": 0.63}}, {"hop": 2, "between_forms": ["A", "D"], "atoms_that_move_A": [["Rh", 2.61]], "Rh_at_the_top": {"height_A": 1.1, "neighbours_A": {"Rh": [2.46, 2.51, 2.55, 2.73, 2.78, 2.86, 3.0], "Au": [2.57]}, "next_atom_beyond_those_A": 3.16, "Voronoi_volume_A3": 16.9, "Bader_charge_e": 0.07}, "top_over_its_two_ends_eV": {"r²SCAN": [1.2, 0.74]}, "top_over_the_lowest_form_eV": {"r²SCAN": 1.2}}, {"hop": 3, "between_forms": ["B", "E"], "atoms_that_move_A": [["Au", 2.58]], "Au_at_the_top": {"height_A": 0.74, "neighbours_A": {"Rh": [2.49, 2.49, 2.52, 2.61, 2.84, 2.89, 2.93]}, "next_atom_beyond_those_A": 3.35, "Voronoi_volume_A3": 18.3, "Bader_charge_e": -0.2}, "top_over_its_two_ends_eV": {"r²SCAN": [1.45, 1.06]}, "top_over_the_lowest_form_eV": {"r²SCAN": 1.58}}, {"hop": 4, "between_forms": ["one that isn't listed", "B"], "atoms_that_move_A": [["Rh", 2.67]], "Rh_at_the_top": {"height_A": 1.77, "neighbours_A": {"Rh": [2.43, 2.49, 2.5, 2.79, 2.81, 3.03, 3.05], "Au": [2.57]}, "next_atom_beyond_those_A": 3.15, "Voronoi_volume_A3": 17.2, "Bader_charge_e": 0.07}, "top_over_the_lowest_form_eV": {"r²SCAN": 1.98}}, {"hop": 5, "between_forms": ["F", "C"], "atoms_that_move_A": [["Rh", 2.66]], "Rh_at_the_top": {"height_A": 0.74, "neighbours_A": {"Rh": [2.41, 2.42, 2.45, 2.62, 2.79, 2.82, 2.84]}, "next_atom_beyond_those_A": 3.36, "Voronoi_volume_A3": 17.5, "Bader_charge_e": 0.07}, "top_over_its_two_ends_eV": {"r²SCAN": [1.33, 1.73]}, "top_over_the_lowest_form_eV": {"r²SCAN": 2.01}}], "lowest_route_along_[1-10]": {"hops_in_a_repeat": 5, "repeat_A": {"[1-10]": 2.69, "[33-2]": 0.0}, "highest_hop": 2, "migration_barrier_eV": {"r²SCAN": 1.2, "PBEsol": 1.24, "RPBE": 1.11}}, "lowest_route_along_[33-2]": {"hops_in_a_repeat": 9, "repeat_A": {"[1-10]": 1.34, "[33-2]": 4.46}, "highest_hop": 5, "migration_barrier_eV": {"r²SCAN": 2.01, "PBEsol": 2.16, "RPBE": 1.85}}}, {"defect": "Au as an interstitial, or on a site beside an interstitial Rh atom", "not_calculated": "The learned potential put this defect's forms, and any routes that it found, over 1 eV above another's."}], "result": {"in the perfect crystal": {"carried_in_r²SCAN_by": "Au in place of Rh, with one Rh vacancy", "activation_energy_eV": {"r²SCAN": 3.44, "PBEsol": 3.81, "RPBE": 3.19}}, "along [1-10]": {"carried_in_r²SCAN_by": "Au in place of Rh, with one Rh vacancy", "activation_energy_eV": {"r²SCAN": 2.48, "PBEsol": 2.71, "RPBE": 2.29}}, "along [33-2]": {"carried_in_r²SCAN_by": "Au in place of Rh, with one Rh vacancy", "activation_energy_eV": {"r²SCAN": 3.29, "PBEsol": 3.63, "RPBE": 3.02}}, "segregation_energy_eV_negative_if_bound": {"r²SCAN": -0.33, "PBEsol": -0.32, "RPBE": -0.3}, "easiest_top_over_the_lowest_state_in_the_perfect_crystal_eV": {"r²SCAN": 2.15, "PBEsol": 2.39, "RPBE": 1.99}, "easiest_direction_less_the_perfect_crystal_eV": {"r²SCAN": -0.96, "PBEsol": -1.1, "RPBE": -0.91}, "agreement": "The methods agree on the sign. In r²SCAN, PBEsol and RPBE the activation energy is lower along the boundary. They span 0.19 eV, or 17% of the largest.", "with_the_segregation_energy_counted": {"about": "That difference plus the segregation energy is the change in the activation energy of the flux of Au, while it's dilute and in equilibrium with the perfect crystal. A strongly bound one soon fills its sites, and then gains less.", "easiest_direction_less_the_perfect_crystal_eV": {"r²SCAN": -1.29, "PBEsol": -1.42, "RPBE": -1.21}, "agreement": "The methods agree on the sign. In r²SCAN, PBEsol and RPBE that flux has a lower activation energy along the boundary. They span 0.21 eV, or 15% of the largest."}, "log10_rates": {"about": "The common logarithm of (kT/h) exp(−E/kT), per second, with that activation energy as E. The prefactor is assumed, and entropies and correlation are left out, so it may be off by a few powers of ten.", "at_100_C": {"easiest direction": {"r²SCAN": -20.6, "PBEsol": -23.7, "RPBE": -18.0, "spread": 5.7}, "perfect crystal": {"r²SCAN": -33.6, "PBEsol": -38.6, "RPBE": -30.2, "spread": 8.4}}, "at_400_C": {"easiest direction": {"r²SCAN": -5.4, "PBEsol": -7.1, "RPBE": -4.0, "spread": 3.1}, "perfect crystal": {"r²SCAN": -12.6, "PBEsol": -15.4, "RPBE": -10.7, "spread": 4.7}}}}, "structures": {"of": "Au in place of Rh, with one Rh vacancy, at the boundary, relaxed in r²SCAN", "cell_A": [[9.4061, 4.4566, 0.0], [0.0, 8.9132, 0.0], [0.0, 0.0, 27.7499]], "boundary_at_z_A": 13.87, "symbols": "Rh Rh Rh Rh Rh Rh Rh Rh Rh Rh Rh Rh Rh Rh Rh Rh Rh Rh Rh Rh Rh Rh Rh Rh Rh Rh Rh Rh Rh Rh Rh Rh Rh Rh Rh Rh Rh Rh Rh Rh Rh Rh Rh Rh Rh Rh Rh Rh Rh Rh Rh Rh Rh Rh Rh Rh Rh Rh Rh Rh Rh Rh Rh Rh Rh Rh Rh Rh Rh Rh Rh Rh Rh Rh Rh Rh Rh Rh Rh Rh Rh Rh Rh Rh Rh Rh Rh Rh Rh Rh Rh Rh Rh Rh Rh Rh Rh Rh Rh Rh Rh Rh Rh Rh Rh Rh Rh Rh Rh Rh Rh Rh Rh Rh Rh Rh Rh Rh Rh Rh Rh Rh Rh Rh Rh Rh Rh Rh Rh Rh Rh Rh Rh Rh Rh Rh Rh Rh Rh Rh Rh Rh Rh Rh Rh Rh Rh Rh Rh Rh Rh Rh Rh Rh Rh Rh Rh Rh Rh Rh Rh Rh Rh Rh Rh Rh Au", "lowest_form_A": [[1.34, 3.24, 0.0], [2.69, 1.21, 1.27], [2.69, 1.21, 26.48], [2.69, 7.7, 0.0], [4.03, 5.67, 1.27], [4.03, 5.67, 26.48], [4.03, 12.15, 0.0], [5.38, 10.12, 1.27], [5.38, 10.12, 26.48], [5.38, 7.7, 0.0], [6.72, 5.67, 1.27], [6.72, 5.67, 26.48], [6.72, 12.15, 0.0], [8.06, 10.12, 1.27], [8.06, 10.12, 26.48], [8.06, 7.7, 0.0], [9.41, 5.67, 1.27], [9.41, 5.67, 26.48], [9.41, 12.15, 0.0], [10.75, 10.12, 1.27], [10.75, 10.12, 26.48], [2.69, 3.65, 2.33], [1.34, 1.63, 3.51], [1.34, 4.05, 4.65], [2.68, 2.03, 5.8], [1.34, 0.01, 6.94], [1.34, 2.44, 8.1], [2.68, 0.41, 9.24], [2.68, 2.84, 10.38], [1.34, 0.83, 11.57], [2.7, 1.17, 13.91], [1.34, 0.85, 16.18], [2.66, 2.84, 17.35], [2.68, 0.41, 18.52], [1.34, 2.44, 19.65], [1.34, 0.0, 20.81], [2.68, 2.03, 21.96], [1.34, 4.05, 23.1], [1.34, 1.63, 24.24], [2.69, 3.65, 25.42], [4.03, 8.11, 2.33], [2.69, 6.09, 3.51], [2.69, 8.51, 4.65], [4.03, 6.48, 5.8], [2.68, 4.46, 6.94], [2.69, 6.89, 8.09], [4.03, 4.87, 9.24], [4.03, 7.29, 10.37], [2.69, 5.29, 11.56], [2.7, 7.71, 12.61], [4.02, 5.66, 13.89], [2.7, 7.71, 15.15], [2.66, 5.25, 16.18], [4.03, 7.29, 17.38], [4.03, 4.86, 18.51], [2.69, 6.89, 19.66], [2.68, 4.46, 20.8], [4.03, 6.48, 21.95], [2.69, 8.51, 23.1], [2.69, 6.08, 24.24], [4.03, 8.1, 25.42], [5.37, 12.56, 2.33], [4.03, 10.54, 3.51], [4.03, 12.97, 4.65], [5.37, 10.94, 5.81], [4.03, 8.92, 6.94], [4.03, 11.35, 8.1], [5.37, 9.32, 9.24], [5.38, 11.75, 10.37], [4.02, 9.74, 11.55], [4.06, 12.16, 12.63], [5.38, 10.13, 13.88], [4.0, 12.16, 15.14], [4.02, 9.74, 16.21], [5.36, 11.75, 17.38], [5.37, 9.31, 18.51], [4.03, 11.35, 19.65], [4.03, 8.91, 20.81], [5.36, 10.94, 21.94], [4.03, 12.97, 23.1], [4.03, 10.54, 24.24], [5.37, 12.56, 25.42], [6.72, 8.11, 2.33], [5.38, 6.09, 3.51], [5.37, 8.51, 4.65], [6.72, 6.49, 5.81], [5.37, 4.46, 6.94], [5.37, 6.89, 8.09], [6.72, 4.86, 9.24], [6.71, 7.29, 10.37], [5.38, 5.27, 11.55], [5.37, 7.71, 12.61], [6.71, 5.67, 13.88], [5.38, 7.71, 15.15], [5.37, 5.27, 16.2], [6.73, 7.29, 17.38], [6.72, 4.85, 18.51], [5.38, 6.89, 19.66], [5.37, 4.46, 20.8], [6.72, 6.48, 21.94], [5.37, 8.51, 23.1], [5.38, 6.08, 24.24], [6.72, 8.11, 25.42], [8.06, 12.56, 2.33], [6.72, 10.54, 3.51], [6.72, 12.97, 4.65], [8.06, 10.94, 5.8], [6.72, 8.92, 6.94], [6.72, 11.35, 8.09], [8.06, 9.32, 9.24], [8.06, 11.74, 10.37], [6.71, 9.73, 11.55], [6.72, 12.17, 12.61], [8.07, 10.12, 13.89], [6.7, 12.17, 15.15], [6.72, 9.73, 16.2], [8.06, 11.74, 17.38], [8.06, 9.32, 18.51], [6.72, 11.34, 19.66], [6.72, 8.91, 20.8], [8.06, 10.94, 21.95], [6.72, 12.97, 23.1], [6.72, 10.54, 24.24], [8.06, 12.56, 25.42], [9.4, 8.11, 2.33], [8.06, 6.09, 3.51], [8.06, 8.51, 4.65], [9.41, 6.49, 5.8], [8.06, 4.46, 6.94], [8.07, 6.89, 8.1], [9.41, 4.87, 9.24], [9.4, 7.3, 10.38], [8.07, 5.28, 11.55], [8.03, 7.7, 12.62], [9.38, 5.62, 13.91], [8.09, 7.7, 15.14], [8.07, 5.29, 16.21], [9.43, 7.3, 17.35], [9.41, 4.87, 18.52], [8.07, 6.89, 19.65], [8.06, 4.46, 20.81], [9.41, 6.48, 21.96], [8.06, 8.51, 23.1], [8.06, 6.08, 24.24], [9.4, 8.11, 25.42], [10.75, 12.56, 2.33], [9.4, 10.54, 3.51], [9.4, 12.97, 4.65], [10.75, 10.94, 5.8], [9.41, 8.92, 6.94], [9.41, 11.35, 8.09], [10.75, 9.33, 9.25], [10.75, 11.76, 10.38], [9.4, 9.74, 11.56], [9.39, 12.17, 12.61], [10.74, 10.24, 13.91], [9.38, 12.17, 15.15], [9.43, 9.7, 16.18], [10.75, 11.75, 17.37], [10.75, 9.33, 18.49], [9.4, 11.35, 19.66], [9.41, 8.92, 20.8], [10.75, 10.94, 21.95], [9.4, 12.96, 23.1], [9.4, 10.54, 24.24], [10.75, 12.56, 25.42], [1.34, 3.3, 12.94]], "top_of_the_easiest_route_A": [[1.34, 3.24, 0.0], [2.69, 1.21, 1.27], [2.69, 1.21, 26.48], [2.69, 7.7, 0.0], [4.03, 5.67, 1.27], [4.03, 5.67, 26.48], [4.03, 12.15, 0.0], [5.38, 10.12, 1.27], [5.38, 10.12, 26.48], [5.38, 7.7, 0.0], [6.72, 5.67, 1.27], [6.72, 5.67, 26.48], [6.72, 12.15, 0.0], [8.06, 10.12, 1.27], [8.06, 10.12, 26.48], [8.06, 7.7, 0.0], [9.41, 5.67, 1.27], [9.41, 5.67, 26.48], [9.41, 12.15, 0.0], [10.75, 10.12, 1.27], [10.75, 10.12, 26.48], [2.68, 3.65, 2.33], [1.34, 1.62, 3.51], [1.34, 4.04, 4.65], [2.68, 2.01, 5.8], [1.33, -0.02, 6.94], [1.33, 2.41, 8.1], [2.67, 0.38, 9.23], [2.69, 2.8, 10.36], [1.33, 0.74, 11.53], [2.72, 1.07, 13.83], [1.38, 0.93, 16.15], [2.72, 2.88, 17.43], [2.7, 0.45, 18.52], [1.36, 2.46, 19.66], [1.36, 0.03, 20.81], [2.7, 2.04, 21.96], [1.35, 4.07, 23.1], [1.35, 1.64, 24.24], [2.69, 3.65, 25.42], [4.03, 8.1, 2.33], [2.68, 6.08, 3.51], [2.68, 8.5, 4.65], [4.02, 6.47, 5.79], [2.67, 4.44, 6.94], [2.67, 6.86, 8.08], [4.02, 4.84, 9.24], [4.01, 7.25, 10.37], [2.69, 5.24, 11.55], [2.67, 7.64, 12.61], [4.01, 5.63, 13.91], [2.72, 7.73, 15.15], [2.72, 5.38, 16.3], [4.06, 7.35, 17.39], [4.07, 4.91, 18.52], [2.7, 6.92, 19.67], [2.7, 4.48, 20.81], [4.04, 6.5, 21.96], [2.69, 8.52, 23.1], [2.69, 6.09, 24.24], [4.03, 8.11, 25.42], [5.37, 12.56, 2.33], [4.03, 10.53, 3.51], [4.02, 12.95, 4.65], [5.36, 10.93, 5.8], [4.02, 8.9, 6.94], [4.02, 11.33, 8.1], [5.35, 9.29, 9.24], [5.34, 11.72, 10.4], [4.01, 9.7, 11.56], [4.02, 12.11, 12.79], [5.39, 10.12, 13.89], [2.4, 12.24, 14.98], [4.04, 9.82, 16.18], [5.37, 11.78, 17.36], [5.39, 9.36, 18.52], [4.05, 11.38, 19.67], [4.04, 8.94, 20.81], [5.38, 10.96, 21.96], [4.04, 12.98, 23.1], [4.04, 10.55, 24.24], [5.38, 12.57, 25.42], [6.71, 8.1, 2.33], [5.37, 6.08, 3.51], [5.36, 8.5, 4.65], [6.71, 6.47, 5.8], [5.36, 4.44, 6.94], [5.36, 6.87, 8.08], [6.7, 4.83, 9.24], [6.68, 7.26, 10.37], [5.34, 5.23, 11.58], [5.35, 7.67, 12.62], [6.7, 5.64, 13.9], [5.39, 7.73, 15.14], [5.38, 5.27, 16.2], [6.74, 7.31, 17.38], [6.75, 4.88, 18.51], [5.4, 6.92, 19.67], [5.39, 4.48, 20.81], [6.74, 6.5, 21.95], [5.38, 8.52, 23.1], [5.38, 6.09, 24.24], [6.72, 8.11, 25.42], [8.06, 12.56, 2.33], [6.71, 10.53, 3.51], [6.71, 12.95, 4.65], [8.05, 10.92, 5.8], [6.7, 8.9, 6.94], [6.7, 11.33, 8.09], [8.04, 9.3, 9.23], [8.03, 11.72, 10.38], [6.69, 9.7, 11.55], [6.69, 12.13, 12.64], [8.07, 10.11, 13.89], [6.7, 12.17, 15.16], [6.72, 9.76, 16.2], [8.08, 11.76, 17.38], [8.07, 9.33, 18.51], [6.73, 11.37, 19.66], [6.73, 8.94, 20.81], [8.07, 10.96, 21.95], [6.73, 12.98, 23.1], [6.72, 10.55, 24.24], [8.06, 12.57, 25.42], [9.4, 8.1, 2.33], [8.06, 6.08, 3.51], [8.05, 8.5, 4.65], [9.4, 6.47, 5.8], [8.05, 4.44, 6.94], [8.04, 6.86, 8.08], [9.38, 4.84, 9.23], [9.36, 7.26, 10.34], [8.04, 5.25, 11.55], [7.98, 7.68, 12.62], [9.37, 5.62, 13.89], [8.09, 7.71, 15.14], [8.09, 5.3, 16.2], [9.45, 7.32, 17.36], [9.43, 4.89, 18.5], [8.08, 6.92, 19.66], [8.08, 4.48, 20.81], [9.42, 6.5, 21.96], [8.07, 8.52, 23.1], [8.07, 6.1, 24.24], [9.41, 8.11, 25.42], [10.74, 12.56, 2.33], [9.4, 10.53, 3.51], [9.4, 12.95, 4.65], [10.74, 10.92, 5.79], [9.39, 8.9, 6.94], [9.38, 11.32, 8.09], [10.73, 9.3, 9.25], [10.73, 11.71, 10.37], [9.36, 9.74, 11.53], [9.38, 12.13, 12.62], [10.76, 10.14, 13.94], [9.41, 12.18, 15.15], [9.44, 9.72, 16.2], [10.77, 11.8, 17.38], [10.75, 9.36, 18.52], [9.42, 11.38, 19.66], [9.41, 8.94, 20.81], [10.76, 10.96, 21.96], [9.41, 12.98, 23.1], [9.41, 10.55, 24.24], [10.75, 12.57, 25.42], [1.25, 3.21, 12.68]]}, "run_times": ["search for forms and paths on the learned potential PET-MAD, 13 runs (107 to 168 atoms): 2 to 3,060 s each on 8 vCPUs (AMD EPYC, Intel Xeon).", "search for forms and paths on the learned potential PET-MAD, 2 runs (167 to 169 atoms): 1,048 to 6,332 s each on 16 vCPUs (AMD EPYC).", "force constants on the learned potential PET-MAD, from which DFT's optimiser starts, 9 runs (167 to 168 atoms): 45 to 177 s each on 8 vCPUs (AMD EPYC, Intel Xeon).", "r²SCAN relaxations of forms, paths and saddles in the DFT code, 10 runs (167 to 168 atoms): 13 to 75 s each on one H100.", "r²SCAN single point, with a search for lower electronic states, in the DFT code, 17 runs (107 to 168 atoms): 34 to 96 s each on one H100.", "PBEsol stresses of the perfect crystal, for its lattice, in the DFT code (1 atoms): 6 s on 16 vCPUs (AMD EPYC).", "PBEsol single point, with a search for lower electronic states, in the DFT code, 6 runs (167 to 168 atoms): 32 to 41 s each on one H100.", "RPBE stresses of the perfect crystal, for its lattice, in the DFT code (1 atoms): 5 s on 16 vCPUs (AMD EPYC).", "RPBE single point, with a search for lower electronic states, in the DFT code, 5 runs (167 to 168 atoms): 34 to 43 s each on one H100.", "r²SCAN single point, with a search for lower electronic states, in the DFT code, 2 runs (108 to 168 atoms): 39 to 84 s each on one H200.", "RPBE single point, with a search for lower electronic states, in the DFT code (168 atoms): 39 s on one H200.", "r²SCAN relaxations of forms, paths and saddles in the DFT code, 5 runs (107 to 108 atoms): 248 to 644 s each on 8 vCPUs (AMD EPYC 9755).", "PBEsol single point, with a search for lower electronic states, in the DFT code, 4 runs (107 to 108 atoms): 139 to 448 s each on 8 vCPUs (AMD EPYC, AMD EPYC 9755).", "RPBE single point, with a search for lower electronic states, in the DFT code, 4 runs (107 to 108 atoms): 259 to 412 s each on 8 vCPUs (AMD EPYC, AMD EPYC 9755)."]}